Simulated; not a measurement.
{"formula": "Rb3NaIrO4", "space_group": "C2/c", "property": "magnetic ordering temperature, exchange couplings and magnons", "method": {"name": "r²SCAN fit to collinear orders' energies, with a classical Monte Carlo", "program": "The DFT code and UppASD 6.0.2", "known_error": "On insulators in our tests, it came within a quarter of the measured ordering temperature for 8 of 17, and was mostly too high."}, "notes": ["The couplings are from the energies of collinear orders, with the relaxed crystal held. 14 runs were made, in cells of up to 36 atoms. The k-meshes have 12 to 30 points.", "The magnons are from linear spin-wave theory without anisotropy.", "The Curie–Weiss temperature is much rougher than an ordering temperature, and can have the wrong sign where couplings compete.", "A coupling's neighbours are the number of such pairs that an atom of its first site has, on average.", "With the same couplings, quantum spins S would have mean-field and Curie–Weiss temperatures (S + 1)/S times as large as these classical ones.", "The values leave out spin–orbit coupling.", "The remaining notes are on the crystal's structure and ground state.", "With spin–orbit coupling a gap in r²SCAN is usually too narrow, so it needn't be nearer the real one than the gap without.", "The magnetic orders were compared without spin–orbit coupling, which is strong on Ir, and can change which is lowest.", "r²SCAN can choose the wrong magnetic order, or give one to a crystal that really has none."], "caution": "The crystal's structure or ground state is in some doubt; see the notes after the results.", "structure": {"cell": {"a": 10.352, "b": 10.65, "c": 6.807, "beta": 94.34}, "sites": [["Rb", "4e", 0, 0.0991, 0.25], ["Rb", "8f", 0.1599, 0.4302, 0.407], ["Na", "4e", 0, 0.7789, 0.25], ["Ir", "4c", 0.25, 0.25, 0], ["O", "8f", 0.0844, 0.3271, 0.0198], ["O", "8f", 0.1647, 0.103, 0.8929]], "relaxed_in": "r²SCAN", "starting_structure": "a guess, made by putting other elements into another crystal's structure, and relaxing or resizing it with learned potentials"}, "values": {"neel_temperature_K": 12, "mean_field_temperature_K": 17, "curie_weiss_temperature_K": -17, "model_keeps_the_order": true, "magnon_bandwidth_meV": 3.1, "fastest_magnon_speed_km_per_s": 2.1, "slowest_magnon_speed_km_per_s": 0.95, "mean_spins_with_what_they_induce_μB": {"Ir": 3.0}, "chief_couplings": [{"pair": "Ir–Ir", "distance_Å": 5.98, "neighbours": 2, "spins": "opposed", "J_meV": -1.11}, {"pair": "Ir–Ir", "distance_Å": 6.32, "neighbours": 4, "spins": "opposed", "J_meV": -0.19}, {"pair": "Ir–Ir", "distance_Å": 6.41, "neighbours": 2, "spins": "opposed", "J_meV": -0.7}, {"pair": "Ir–Ir", "distance_Å": 7.43, "neighbours": 2, "spins": "parallel", "J_meV": -0.08}, {"pair": "Ir–Ir", "distance_Å": 7.43, "neighbours": 2, "spins": "parallel", "J_meV": 0.06}]}, "ground_state": {"method": "r²SCAN", "program": "dft", "energy_above_hull_meV_per_atom": 2, "magnetic_order": "antiferromagnetic"}, "notes_on_the_results": {"notes": ["They are fitted to E = −Σ J e·e over pairs of unit vectors, so a positive J favours parallel spins. There are 6 couplings, out to 7.4 Å, which take in those of longer bonds. Of the couplings, 1 is too small to tell from none, and taken as none. The fit misses the energies by 0.01 meV per spin, where those energies span 4.4 meV per spin.", "All of one atom's couplings add up to: Ir +4.34 meV. In such a sum each counts as positive where it favours this order. In the model, parallel spins lie 4.4 meV per spin above this order, with the structure held.", "In the model this order is stable against every small turn, so no spiral, canting or other order lies lower.", "The remaining notes are on the crystal's structure and ground state.", "Without a U, the gap in r²SCAN of a compound with moments on an open d shell can be several times too narrow."]}, "run_times": {"this_property": ["r²SCAN single point, 13 runs (spin-polarised): from 16 s (18 atoms, 30 k-points) to 36 s (36 atoms, 16 k-points) on 16 vCPUs (Intel Xeon), summing to 4.6 min.", "r²SCAN single point (18 atoms, 30 k-points, spin-polarised): 39 s on 4 vCPUs (Intel Xeon).", "UppASD, classical Heisenberg Monte Carlo temperature scan with the model's ground state and spin waves (2 spins and 12 couplings per cell, supercells of some thousands of spins): 18 s on 16 vCPUs (AMD EPYC).", "Together these used 82 vCPU-minutes."]}}